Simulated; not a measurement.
{"material": "Cmcm ZrGe₂(010) on Pnma BaCO₃(101)", "family": "metals on semiconductors and insulators", "design": {"substrate": "BaCO3", "film": "ZrGe2", "fit": 1}, "method": "One abrupt interface between two stoichiometric slabs in vacuum, at 0 K, with the film strained to the substrate. Indices are on the axes of each space group's standard setting. Each crystal was relaxed beforehand in r²SCAN+rVV10 in VASP. The learned potential PET-MAD ranked its faces and endings, and with D3 chose the arrangement, and but for magnetic metals and some other magnets set the film's thinning and inner displacements and each slab's far face, which DFT holds as they are. r²SCAN+rVV10 in our DFT code (PAW, 480 eV, dipole correction) relaxed up to 6 Å on each side of the interface, and the same atoms of each slab alone, for up to three pairs of endings. The values are those of the pair with the highest work of separation less the cost of its two cuts, which is the potential's less what the bare slabs gain in DFT. Band edges are those of the unstrained bulk crystals in HSE06, plus any spin–orbit shift from r²SCAN in VASP, lined up by the atoms' potentials in each slab's middle, and followed to the interface along any field there.", "check_against_measurements": {"summary": "The barriers were compared with published measurements on 249 pairs, whatever face was measured and with a pair's two barriers related by its measured gap, and were 0.45 eV off for electrons and 0.53 for holes (root mean square), with the largest misses on wide gaps. Their differences between two substrates under one metal beat predicting none, though for electrons only narrowly without the gaps of over 5 eV, but those between two metals on one substrate didn't: they were 0.44 eV off against 0.38, though 70% of those measured at 0.2 eV or more had the right sign. The works were compared with those of 62 pairs, mostly from liquid drops on ceramics or glass and then raised by 28% (the median by which the solid metals' calculated surface energies exceed their liquids' measured surface tensions), and were 0.76 J/m² too high on average, most of all on nitrides, SiC and diamond, and their differences were worse than predicting none (1.04 against 0.54 J/m²). The dipole is unchecked. Where two metals' barriers were calculated to differ by 0.65 eV or more, the measured difference was typically a third of that, so a ranking of metals is the calculation's, and may not hold in real contacts. The 25 electron barriers that were calculated at 0.6 eV or less, with 1.5 eV or more for holes, were 0.5 eV too low on average. About a fifth of the library was added after this comparison: most of its magnets, ordered alloys and semimetals, every crystal of over 24 atoms, and those with Pr, Nd or a noble gas. Eleven electron barriers with those metals, seven of them Cr's, were then 0.77 eV off, or 0.43 without Cr on BN, which was 2.2 eV too low. Three more were stopped unfinished.", "properties": {"electron barrier": {"bar": "missed, with an error in a change of substrate of 0.63 eV, against a bar of 0.40 and 1.31 for predicting no change", "least_change_taken_as_resolved": "0.65 eV"}, "hole barrier": {"bar": "missed, with an error in a change of substrate of 0.80 eV, against a bar of 0.40 and 1.71 for predicting no change", "least_change_taken_as_resolved": "0.8 eV"}}, "failed": {"a barrier's change between two metals on one substrate": "an error of 0.44 eV, against a bar of 0.40 and 0.38 for predicting no change", "work of separation": "an error in a change of 1.04 J/m², against a bar of 0.45 and 0.54 for predicting no change"}}, "known_limit": "Against measurements of liquid metals on crystals with a gap, this method's works of separation did worse than predicting no change. They are those of ideal, clean faces, and can be many times the measured ones, above all on diamond, SiC and nitrides.", "warnings": ["Nothing tests how far the two crystals would react in time, or whether this interface could be grown. Other faces, endings or oxygen contents can give very different values."], "caution": "Some of these results are doubtful; see the notes after them.", "substrate": {"formula": "BaCO3", "space_group": "Pnma", "lattice_lengths_A": [6.271, 5.323, 8.919], "face": "(101)", "cells_in_the_ending": 1, "outer_planes_before_relaxing": "O₂, BaC at 0.3 Å, O₃ at 0.9 Å, BaC at 1.2 Å", "on_the_relaxed_bare_face": "each element's outermost atom lies at a depth of 0.0 Å for O, 0.3 Å for C and 0.4 Å for Ba", "hse06_gap_eV": 6.26, "r2scan_rvv10_gap_without_spin_orbit_coupling_eV": 4.91, "spin_orbit_coupling_included": true, "bare_ionisation_energy_eV": 6.38, "bare_electron_affinity_eV": 0.12}, "film": {"formula": "ZrGe2", "space_group": "Cmcm", "lattice_lengths_A": [3.81, 15.131, 3.762], "face": "(010)", "cells_in_the_ending": 1, "outer_planes_before_relaxing": "Zr, Ge at 0.7 Å, Ge at 2.5 Å", "on_the_relaxed_bare_face": "each element's outermost atom lies at a depth of 0.0 Å for Ge and 0.1 Å for Zr", "note": "The lattice lengths are the unstrained crystal's, and the bare levels the strained film's.", "bare_work_function_eV": 3.67}, "fit": "4 cells of ZrGe₂(010) on 1 of BaCO₃(101), with [101] along [010], in 58.0 Å² and 128 atoms; the film is strained by +2.0% and −0.7% in the plane and −0.3% along its normal", "values": {"electron_barrier_eV": 1.34, "hole_barrier_eV": 4.92, "work_of_separation_J_per_m2": 0.79, "shortest_distance_across_A": 2.28, "interface_dipole_eV": 2.21}, "standard_errors": {}, "definitions": {"electron_barrier_eV": "The substrate's conduction edge less the Fermi level.", "hole_barrier_eV": "The Fermi level less the substrate's valence edge.", "work_of_separation_J_per_m2": "The energy to part the interface into two relaxed slabs, with the film still strained.", "shortest_distance_across_A": "The shortest distance between an atom of the substrate and one of the film.", "interface_dipole_eV": "How far joining raises the film's levels against the substrate's, from where a common vacuum level puts them."}, "search": ["the learned potential PET-MAD, with D3's dispersion, relaxed 30 placings of 3 pairs of endings, and has a work of separation of 0.70 J/m² for this one", "BaCO₃ ends, before relaxing and in one cell of its face, in O₂, BaC at 0.3 Å, O₃ at 0.9 Å, BaC at 1.2 Å", "ZrGe₂ ends, before relaxing and in one cell of its face, in Zr, Ge at 0.7 Å, Ge at 2.5 Å"], "other_endings": ["in the same DFT with ZrGe₂ ending in Ge, Zr at 0.7 Å, Ge₂ at 2.9 Å, which ranks 0.23 J/m² behind: electron barrier 2.44 eV, hole barrier 3.83 eV, dipole +1.71 eV and work of separation 0.49 J/m², with a bare work function of 4.26 eV for ZrGe₂ and Ge–O nearest across (its joined cell's furthest atom, of O, moved 0.37 Å)", "in the same DFT with ZrGe₂ ending in Ge₂, Zr at 2.2 Å, Ge at 2.9 Å, which ranks 0.42 J/m² behind: electron barrier 3.32 eV, hole barrier 2.95 eV, dipole +1.82 eV and work of separation 0.37 J/m², with a bare work function of 5.25 eV for ZrGe₂ and Ge–O nearest across (its joined cell's furthest atom, of O, moved 0.33 Å)"], "bonding": "shortest distance across 2.28 Å (Zr–O, the film's atom first); contacts within 1.17 times their covalent radii and 0.7 Å of both atoms' shortest: Zr–O 5.2 per nm² at 2.28–2.48 Å, Ge–Ba 3.4 per nm² at 3.20–3.33 Å", "structure": {"cell_A": [[5.323, 0.0, 0.0], [0.0, 10.903, 0.0], [0.0, 0.0, 48.0]], "symbols": "O O Ba C O O O Ba C O O C Ba O O O C Ba O O O O Ba C O O O Ba C O O C Ba O O O C Ba O O O O Ba C O O O Ba C O O C Ba O O O C Ba O O O O Ba C O O O Ba C O O C Ba O O O C Ba O O Ge Ge Zr Ge Ge Zr Ge Ge Zr Ge Ge Zr Ge Ge Zr Ge Ge Zr Ge Ge Zr Ge Ge Zr Ge Ge Zr Ge Ge Zr Ge Ge Zr Ge Ge Zr Ge Ge Zr Ge Ge Zr Ge Ge Zr Ge Ge Zr", "substrate_atoms": 80, "positions_from_the_learned_potential_A": [[5.11, 10.7, 6.64], [2.86, 10.71, 6.63], [1.32, 2.09, 7.0], [3.98, 0.34, 6.93], [0.21, 4.52, 7.45], [2.44, 4.51, 7.46], [3.98, 1.5, 7.55], [1.33, 8.83, 7.74], [1.33, 5.09, 7.72], [1.33, 6.25, 8.32], [3.99, 8.29, 8.59], [3.99, 9.29, 9.38], [3.99, 5.66, 9.35], [1.33, 2.11, 9.62], [5.1, 9.82, 9.77], [2.87, 9.82, 9.76], [1.33, 3.22, 10.3], [3.99, 1.45, 10.33], [0.21, 3.75, 10.65], [2.45, 3.74, 10.65], [5.11, 7.01, 11.67], [2.87, 7.01, 11.67], [1.33, 9.32, 11.99], [3.99, 7.54, 12.04], [0.21, 0.95, 12.53], [2.45, 0.95, 12.53], [3.99, 8.63, 12.74], [1.33, 5.1, 12.85], [1.33, 1.48, 12.9], [1.33, 2.51, 13.69], [3.99, 4.62, 13.76], [3.99, 5.65, 14.54], [3.99, 2.04, 14.6], [1.33, 9.41, 14.7], [5.11, 6.18, 14.92], [2.87, 6.18, 14.92], [1.33, 10.49, 15.41], [3.99, 8.71, 15.46], [0.21, 0.12, 15.78], [2.45, 0.12, 15.78], [5.11, 3.4, 16.8], [2.87, 3.4, 16.8], [1.33, 5.72, 17.12], [3.99, 3.93, 17.17], [0.21, 8.25, 17.66], [2.45, 8.25, 17.66], [3.99, 5.02, 17.87], [1.33, 1.49, 17.98], [1.33, 8.78, 18.03], [1.33, 9.81, 18.82], [3.99, 1.01, 18.89], [3.99, 2.04, 19.67], [3.99, 9.33, 19.73], [1.33, 5.8, 19.83], [5.11, 2.57, 20.05], [2.87, 2.57, 20.05], [1.33, 6.89, 20.54], [3.99, 5.11, 20.59], [0.22, 7.38, 20.97], [2.44, 7.42, 20.92], [5.17, 10.65, 21.95], [2.94, 10.61, 22.2], [1.38, 2.13, 22.15], [4.08, 0.27, 22.39], [0.03, 4.54, 22.98], [2.26, 4.77, 22.81], [4.12, 1.4, 23.02], [1.31, 8.68, 23.09], [1.13, 5.14, 23.3], [1.1, 6.1, 24.17], [3.6, 8.14, 24.67], [4.02, 9.15, 25.34], [3.74, 5.59, 24.97], [1.77, 2.56, 24.81], [5.09, 9.77, 25.0], [3.3, 9.64, 26.32], [1.75, 2.8, 26.06], [4.14, 1.21, 25.62], [0.91, 2.16, 26.8], [2.66, 3.57, 26.58], [4.53, 2.86, 41.36], [4.53, 5.59, 41.37], [0.54, 4.22, 39.08], [3.2, 4.22, 38.6], [4.53, 5.59, 36.75], [4.53, 2.86, 36.03], [0.54, 1.5, 33.85], [0.54, 4.22, 33.85], [4.54, 5.6, 31.7], [4.51, 2.87, 30.97], [0.46, 4.28, 29.16], [0.62, 1.57, 28.88], [4.53, 8.31, 41.36], [4.53, 0.14, 41.37], [0.54, 9.67, 39.08], [3.2, 9.67, 38.6], [4.53, 0.14, 36.75], [4.53, 8.32, 36.03], [0.54, 6.95, 33.85], [0.54, 9.68, 33.85], [4.54, 0.1, 31.68], [4.48, 8.3, 30.79], [0.56, 9.7, 28.98], [0.58, 6.96, 28.81], [1.87, 5.58, 41.36], [1.87, 8.32, 41.37], [3.2, 6.95, 39.08], [0.54, 6.95, 38.6], [1.87, 8.32, 36.75], [1.87, 5.59, 36.03], [3.2, 4.23, 33.85], [3.2, 6.95, 33.85], [1.84, 8.33, 31.69], [1.91, 5.63, 30.87], [3.25, 6.83, 28.51], [3.12, 4.16, 28.74], [1.87, 0.13, 41.36], [1.87, 2.87, 41.37], [3.2, 1.49, 39.08], [0.54, 1.49, 38.6], [1.87, 2.86, 36.75], [1.87, 0.14, 36.03], [3.2, 9.68, 33.85], [3.2, 1.5, 33.85], [1.86, 2.88, 31.71], [1.9, 0.09, 30.9], [3.29, 1.4, 29.1], [3.21, 9.54, 28.57]], "relaxed_positions_A": [[5.11, 10.7, 6.64], [2.86, 10.71, 6.63], [1.32, 2.09, 7.0], [3.98, 0.34, 6.93], [0.21, 4.52, 7.45], [2.44, 4.51, 7.46], [3.98, 1.5, 7.55], [1.33, 8.83, 7.74], [1.33, 5.09, 7.72], [1.33, 6.25, 8.32], [3.99, 8.29, 8.59], [3.99, 9.29, 9.38], [3.99, 5.66, 9.35], [1.33, 2.11, 9.62], [5.1, 9.82, 9.77], [2.87, 9.82, 9.76], [1.33, 3.22, 10.3], [3.99, 1.45, 10.33], [0.21, 3.75, 10.65], [2.45, 3.74, 10.65], [5.11, 7.01, 11.67], [2.87, 7.01, 11.67], [1.33, 9.32, 11.99], [3.99, 7.54, 12.04], [0.21, 0.95, 12.53], [2.45, 0.95, 12.53], [3.99, 8.63, 12.74], [1.33, 5.1, 12.85], [1.33, 1.48, 12.9], [1.33, 2.51, 13.69], [3.99, 4.62, 13.76], [3.99, 5.65, 14.54], [3.99, 2.04, 14.6], [1.33, 9.41, 14.7], [5.11, 6.18, 14.92], [2.87, 6.18, 14.92], [1.33, 10.49, 15.41], [3.99, 8.71, 15.46], [0.21, 0.12, 15.78], [2.45, 0.12, 15.78], [5.11, 3.4, 16.8], [2.87, 3.4, 16.8], [1.33, 5.72, 17.12], [3.99, 3.93, 17.17], [0.21, 8.25, 17.66], [2.45, 8.25, 17.66], [3.99, 5.02, 17.87], [1.33, 1.49, 17.98], [1.33, 8.78, 18.03], [1.33, 9.81, 18.82], [3.99, 1.01, 18.89], [3.99, 2.04, 19.67], [3.99, 9.33, 19.73], [1.33, 5.8, 19.83], [5.11, 2.57, 20.05], [2.87, 2.57, 20.05], [1.33, 6.89, 20.54], [3.99, 5.11, 20.59], [0.22, 7.43, 20.91], [2.45, 7.4, 20.92], [5.1, 10.71, 21.92], [2.87, 10.64, 22.05], [1.29, 2.13, 22.25], [3.99, 0.31, 22.33], [0.31, 4.71, 22.63], [2.52, 4.52, 22.82], [3.99, 1.43, 22.98], [1.4, 8.68, 23.22], [1.42, 5.13, 23.12], [1.44, 6.12, 23.93], [4.0, 8.19, 24.34], [4.21, 9.2, 25.13], [4.09, 5.52, 24.86], [0.59, 3.35, 25.07], [5.25, 9.93, 24.96], [3.34, 9.53, 26.03], [1.45, 2.91, 25.88], [4.0, 1.25, 25.7], [1.28, 1.71, 26.38], [2.55, 3.54, 26.16], [4.76, 2.59, 41.18], [4.76, 5.33, 41.18], [0.76, 3.95, 38.89], [3.42, 3.95, 38.41], [4.75, 5.32, 36.56], [4.75, 2.6, 35.84], [0.76, 1.24, 33.66], [0.76, 3.96, 33.66], [4.8, 5.29, 31.5], [4.75, 2.58, 30.76], [0.66, 4.0, 28.94], [0.86, 1.28, 28.58], [4.76, 8.04, 41.18], [4.76, -0.12, 41.18], [0.76, 9.41, 38.89], [3.42, 9.41, 38.41], [4.75, -0.13, 36.56], [4.75, 8.05, 35.84], [0.76, 6.69, 33.66], [0.76, 9.41, 33.66], [4.75, -0.17, 31.47], [4.66, 8.01, 30.61], [0.77, 9.41, 28.84], [0.7, 6.68, 28.55], [2.09, 5.32, 41.18], [2.09, 8.05, 41.18], [3.42, 6.68, 38.89], [0.76, 6.68, 38.41], [2.09, 8.05, 36.56], [2.09, 5.32, 35.84], [3.42, 3.96, 33.66], [3.42, 6.68, 33.66], [2.04, 8.08, 31.49], [2.17, 5.38, 30.63], [3.36, 6.64, 27.91], [3.33, 3.98, 28.47], [2.09, -0.13, 41.18], [2.09, 2.6, 41.18], [3.42, 1.23, 38.89], [0.76, 1.23, 38.41], [2.09, 2.6, 36.56], [2.09, -0.13, 35.84], [3.42, 9.41, 33.66], [3.42, 1.23, 33.66], [2.09, 2.63, 31.49], [2.11, -0.13, 30.73], [3.51, 1.18, 28.86], [3.41, 9.32, 28.32]], "largest_force_eV_per_A": 0.019}, "notes_on_the_results": {"warnings": ["The joined cell has rearranged, moving an atom of O in BaCO₃ by 2.4 Å, and another search could end elsewhere."]}, "run_times": ["structure search with the learned potential PET-MAD and D3 (128 atoms): 341 s on 16 vCPUs (AMD EPYC).", "r²SCAN+rVV10 potentials and edges of a bulk crystal in our DFT code (20 atoms): 6 s on 16 vCPUs (AMD EPYC).", "HSE06 band edges of a bulk crystal in our DFT code (20 atoms): 8 s on 16 vCPUs (AMD EPYC).", "r²SCAN+rVV10 relaxation of a slab in our DFT code, 8 runs (48 to 128 atoms): 67 to 2,202 s each on 16 vCPUs (Intel Xeon).", "r²SCAN+rVV10 single point of a slab in our DFT code, 7 runs (48 to 128 atoms): 55 to 572 s each on 16 vCPUs (Intel Xeon)."]}